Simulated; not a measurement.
{"material": "amorphous Ge₁₆Sb₁₂Ga₁₁Se₆₁", "family": "chalcogenide glasses", "design": {"Ge": 16, "As": 0, "Sb": 12, "Si": 0, "Ga": 11, "chalcogens": {"Se": 100}}, "nominal_atomic_percent": {"Ge": 16, "Sb": 12, "Ga": 11, "Se": 61.0}, "method": "One small cell of this glass, which a learned potential quenched from the melt. r²SCAN-D3 in the DFT code relaxed the atoms without spin, in a cell whose volume the potential had set, and HSE06 was run on the result. A gap lies between a cell's highest filled and lowest empty levels at Γ. The gap without tail states leaves about four orbitals per hundred atoms out of each band. The formation energy is from the elements' crystals, with no correction. The quench is many orders of magnitude faster than any real melt's, and the glass has no hydrogen or pores, so a deposited film may be denser or lighter. This composition may crystallise or unmix when it is really melted. In tests r²SCAN-D3 lowered the potential's resting cells by 20 to 75 meV/atom, so the potential's structures are approximate.", "check_against_measurements": "None of these values has been checked against measurements.", "atoms_in_the_cell": {"Ga": 8, "Ge": 13, "Sb": 10, "Se": 48}, "shows_crystalline_order": false, "formation_energy_ev_per_atom": -0.305, "r2scan_gap_ev": 1.24, "r2scan_gap_without_tail_states_ev": 1.759, "hse06_gap_ev": 1.689, "hse06_gap_without_tail_states_ev": 2.236, "relaxation": {"converged": true, "steps": 23, "energy_change_ev": -1.957, "largest_force_left_ev_per_angstrom": 0.02}, "structure_from_the_learned_potential": {"cubic_cell_side_angstrom": 13.234, "positions_angstrom": {"Ga": [[5.118, 12.099, 8.881], [10.215, 12.578, 0.279], [10.53, 5.363, 12.965], [8.86, 12.884, 7.612], [2.141, 0.81, 7.735], [9.772, 3.058, 6.912], [5.346, 6.087, 7.737], [8.021, 11.169, 11.075]], "Ge": [[0.191, 8.904, 2.214], [1.438, 12.506, 1.156], [10.424, 8.918, 0.006], [4.515, 11.409, 12.405], [11.857, 0.075, 6.84], [2.465, 10.159, 4.097], [9.982, 3.012, 1.653], [5.55, 3.036, 1.79], [3.023, 4.314, 8.675], [11.6, 11.469, 10.404], [3.288, 4.613, 12.439], [1.981, 11.267, 9.885], [8.308, 1.062, 3.653]], "Sb": [[8.995, 6.823, 7.25], [12.637, 5.609, 7.128], [0.419, 2.948, 0.551], [4.452, 5.446, 3.851], [6.514, 5.616, 10.875], [6.79, 11.04, 1.923], [11.922, 4.087, 9.572], [12.34, 9.382, 5.587], [4.048, 12.607, 4.596], [6.204, 8.906, 5.177]], "Se": [[0.249, 11.175, 3.11], [6.429, 5.704, 5.626], [2.495, 10.246, 11.982], [1.619, 8.889, 5.979], [6.455, 11.615, 4.793], [9.819, 10.563, 1.605], [11.852, 6.12, 11.14], [2.996, 6.526, 7.886], [6.411, 9.905, 12.436], [11.47, 7.822, 7.851], [4.378, 2.836, 3.839], [8.546, 0.02, 11.987], [6.128, 5.333, 1.843], [4.318, 6.623, 11.796], [2.498, 8.404, 2.382], [9.215, 3.353, 12.704], [9.04, 7.094, 0.503], [4.541, 2.648, 12.896], [6.345, 8.563, 2.612], [8.598, 3.517, 3.489], [6.612, 7.599, 9.155], [11.852, 4.527, 1.817], [10.843, 0.222, 9.108], [10.189, 12.012, 5.779], [10.616, 0.791, 2.257], [5.028, 13.214, 10.993], [4.146, 11.988, 1.53], [9.978, 9.654, 10.892], [1.947, 4.997, 1.106], [1.904, 3.112, 6.983], [7.426, 11.179, 8.638], [6.95, 1.122, 1.561], [1.564, 0.345, 10.009], [3.607, 10.336, 8.466], [1.257, 1.383, 2.432], [12.78, 8.562, 13.195], [10.42, 5.227, 5.648], [11.829, 2.26, 6.025], [9.374, 4.053, 9.077], [12.053, 7.622, 3.652], [5.418, 3.904, 9.016], [13.203, 10.178, 9.256], [12.33, 12.589, 12.354], [0.805, 12.559, 6.372], [1.815, 3.893, 10.67], [7.834, 1.644, 6.745], [4.526, 0.542, 7.157], [8.754, 8.834, 5.605]]}}, "structure_relaxed_by_dft": {"cubic_cell_side_angstrom": 13.234, "positions_angstrom": {"Ga": [[5.076, 12.121, 8.788], [10.161, 12.679, 0.071], [10.579, 5.412, 12.77], [8.881, 12.741, 7.48], [2.079, 0.874, 7.781], [9.703, 2.926, 6.925], [5.735, 5.837, 8.316], [7.847, 11.286, 10.979]], "Ge": [[0.18, 8.993, 2.002], [1.373, 12.784, 1.179], [10.285, 9.018, 13.179], [4.398, 11.646, 12.288], [11.934, 13.113, 6.814], [2.741, 10.061, 3.743], [9.87, 3.024, 1.596], [5.536, 2.964, 2.068], [3.156, 4.283, 9.052], [11.581, 11.362, 10.404], [3.114, 4.779, 12.803], [1.896, 11.284, 9.847], [8.423, 0.876, 3.56]], "Sb": [[8.934, 6.883, 6.838], [12.6, 5.498, 6.946], [0.397, 3.002, 0.796], [4.909, 5.787, 4.501], [6.359, 5.356, 11.55], [6.483, 11.305, 1.945], [11.877, 4.095, 9.474], [12.839, 9.343, 5.534], [4.163, 0.002, 4.619], [5.889, 8.587, 4.833]], "Se": [[0.405, 11.22, 2.958], [6.786, 5.111, 6.264], [2.374, 10.475, 12.026], [2.002, 8.503, 5.586], [6.297, 11.811, 4.609], [9.641, 10.708, 1.437], [11.881, 6.193, 10.978], [3.43, 6.452, 8.185], [6.218, 10.079, 12.31], [11.617, 7.876, 7.417], [4.764, 2.571, 4.294], [8.603, 0.153, 11.662], [6.041, 5.315, 2.213], [4.248, 6.708, 12.112], [2.456, 8.463, 1.843], [9.262, 3.407, 12.587], [9.027, 7.094, 0.36], [4.338, 2.789, 13.209], [5.857, 8.798, 2.257], [8.714, 3.335, 3.598], [7.104, 7.108, 9.791], [11.713, 4.595, 1.752], [10.838, 0.056, 9.049], [10.322, 11.672, 5.845], [10.741, 0.839, 1.969], [5.0, 0.147, 10.842], [4.039, 12.484, 1.322], [9.812, 9.68, 10.807], [1.675, 5.199, 1.358], [1.996, 3.225, 7.303], [7.331, 11.136, 8.533], [7.014, 1.247, 1.406], [1.449, 0.356, 9.992], [3.545, 10.366, 8.438], [1.182, 1.518, 2.732], [12.62, 8.657, 13.032], [10.362, 5.027, 5.613], [11.839, 2.135, 6.165], [9.347, 3.899, 9.065], [11.983, 7.891, 3.53], [5.481, 3.663, 9.536], [13.172, 10.045, 9.28], [12.34, 12.44, 12.329], [0.929, 12.574, 6.304], [1.8, 3.963, 10.946], [7.837, 1.47, 6.651], [4.501, 0.683, 7.222], [8.476, 8.27, 4.715]]}}, "run_times": ["a learned potential's quench at 0.5 K/ps in LAMMPS, 4 melts to a run, 4 runs (400 atoms): 5,411 to 7,673 s each on 4 vCPUs (AMD EPYC).", "a learned potential's quench of 6 small cells in LAMMPS (80 atoms): 299 s on 4 vCPUs (AMD EPYC).", "r²SCAN-D3 relaxation, 6 runs (77 to 80 atoms): 131 to 530 s each on 16 vCPUs (AMD EPYC).", "r²SCAN-D3 single point, 6 runs (77 to 80 atoms): 8 to 16 s each on 16 vCPUs (AMD EPYC, Intel Xeon).", "HSE06 single point, 6 runs (77 to 80 atoms): 27 to 92 s each on 16 vCPUs (AMD EPYC, Intel Xeon)."]}